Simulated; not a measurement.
{"formula": "YSiBO5", "space_group": "P3_1", "property": "infrared spectrum", "method": {"name": "r²SCAN, from the harmonic vibrations at Γ and the Born charges", "program": "dft", "known_error": "In our tests of r²SCAN on 200 measured infrared and Raman lines of 41 crystals, half of the frequencies were within 1.6% and nine in ten within 7%, soft ones worst, but no intensity was compared with a measurement."}, "notes": ["By symmetry, the optical modes are 23A + 23E, seen in both Raman and infrared spectra.", "Only a few kinds of bond are examined in naming a mode's motion, so it may also stretch others.", "The lines are at their harmonic, transverse frequencies. Stability away from Γ wasn't calculated. Intensities are areas, averaged over directions and for a mole of the formula as it's written. A relative one has the largest as 100. Brackets give the direction of the field that is absorbed. Only the main shares of the kinetic energy are given.", "The remaining notes are on the crystal's structure and ground state.", "The gap in r²SCAN is typically 20 to 30% too narrow, by our tests."], "caution": "The crystal's structure or ground state is in some doubt; see the notes after the results.", "values": {"infrared_active_lines": 46, "strongest_line_cm-1": 882, "its_intensity_km_per_mol": 1575, "total_intensity_km_per_mol": 6922, "highest_polar_longitudinal_frequency_cm-1": 1170, "lines": [{"frequency_cm-1": 87, "symmetry": "A (∥ c)", "relative_intensity": 3, "raman_active": true, "kinetic_energy": "O 56%, Y 34%"}, {"frequency_cm-1": 108, "symmetry": "E (⊥ c)", "relative_intensity": 0, "raman_active": true, "kinetic_energy": "Y 60%, O 35%"}, {"frequency_cm-1": 125, "symmetry": "E (⊥ c)", "relative_intensity": 0, "raman_active": true, "kinetic_energy": "Y 59%, O 36%"}, {"frequency_cm-1": 145, "symmetry": "A (∥ c)", "relative_intensity": 0, "raman_active": true, "kinetic_energy": "Y 90%"}, {"frequency_cm-1": 162, "symmetry": "A (∥ c)", "relative_intensity": 0, "raman_active": true, "kinetic_energy": "O 58%, Si 22%, Y 18%"}, {"frequency_cm-1": 176, "symmetry": "A (∥ c)", "relative_intensity": 20, "raman_active": true, "kinetic_energy": "Y 46%, O 44%"}, {"frequency_cm-1": 179, "symmetry": "E (⊥ c)", "relative_intensity": 2, "raman_active": true, "kinetic_energy": "Y 56%, O 37%"}, {"frequency_cm-1": 197, "symmetry": "A (∥ c)", "relative_intensity": 1, "raman_active": true, "kinetic_energy": "O 90%"}, {"frequency_cm-1": 211, "symmetry": "E (⊥ c)", "relative_intensity": 14, "raman_active": true, "kinetic_energy": "O 51%, Y 37%"}, {"frequency_cm-1": 226, "symmetry": "E (⊥ c)", "relative_intensity": 25, "raman_active": true, "kinetic_energy": "O 62%, Y 32%"}, {"frequency_cm-1": 231, "symmetry": "A (∥ c)", "relative_intensity": 0, "raman_active": true, "kinetic_energy": "Y 52%, O 39%"}, {"frequency_cm-1": 266, "symmetry": "E (⊥ c)", "relative_intensity": 0, "raman_active": true, "kinetic_energy": "O 79%"}, {"frequency_cm-1": 287, "symmetry": "A (∥ c)", "relative_intensity": 0, "raman_active": true, "kinetic_energy": "O 91%"}, {"frequency_cm-1": 307, "symmetry": "A (∥ c)", "relative_intensity": 0, "raman_active": true, "kinetic_energy": "O 97%"}, {"frequency_cm-1": 308, "symmetry": "E (⊥ c)", "relative_intensity": 0, "raman_active": true, "kinetic_energy": "O 85%"}, {"frequency_cm-1": 328, "symmetry": "E (⊥ c)", "relative_intensity": 1, "raman_active": true, "kinetic_energy": "O 77%, Si 19%"}, {"frequency_cm-1": 348, "symmetry": "A (∥ c)", "relative_intensity": 0, "raman_active": true, "kinetic_energy": "O 86%"}, {"frequency_cm-1": 371, "symmetry": "E (⊥ c)", "relative_intensity": 4, "raman_active": true, "kinetic_energy": "O 88%"}, {"frequency_cm-1": 389, "symmetry": "A (∥ c)", "relative_intensity": 2, "raman_active": true, "kinetic_energy": "O 87%"}, {"frequency_cm-1": 411, "symmetry": "A (∥ c)", "relative_intensity": 1, "raman_active": true, "kinetic_energy": "O 80%, Si 15%"}, {"frequency_cm-1": 414, "symmetry": "E (⊥ c)", "relative_intensity": 0, "raman_active": true, "kinetic_energy": "O 77%, Si 19%"}, {"frequency_cm-1": 447, "symmetry": "E (⊥ c)", "relative_intensity": 16, "raman_active": true, "kinetic_energy": "O 69%, Si 23%"}, {"frequency_cm-1": 469, "symmetry": "A (∥ c)", "relative_intensity": 0, "raman_active": true, "kinetic_energy": "O 55%, Si 45%"}, {"frequency_cm-1": 490, "symmetry": "E (⊥ c)", "relative_intensity": 5, "raman_active": true, "kinetic_energy": "O 83%"}, {"frequency_cm-1": 495, "symmetry": "A (∥ c)", "relative_intensity": 2, "raman_active": true, "kinetic_energy": "O 70%, Si 23%"}, {"frequency_cm-1": 535, "symmetry": "A (∥ c)", "relative_intensity": 10, "raman_active": true, "kinetic_energy": "O 72%, B 21%"}, {"frequency_cm-1": 545, "symmetry": "E (⊥ c)", "relative_intensity": 1, "raman_active": true, "kinetic_energy": "O 86%"}, {"frequency_cm-1": 573, "symmetry": "E (⊥ c)", "relative_intensity": 4, "raman_active": true, "kinetic_energy": "O 63%, Si 25%"}, {"frequency_cm-1": 618, "symmetry": "A (∥ c)", "relative_intensity": 2, "raman_active": true, "kinetic_energy": "O 74%, B 15%"}, {"frequency_cm-1": 655, "symmetry": "E (⊥ c)", "relative_intensity": 5, "raman_active": true, "kinetic_energy": "O 91%"}, {"frequency_cm-1": 689, "symmetry": "A (∥ c)", "relative_intensity": 0, "raman_active": true, "kinetic_energy": "O 89%"}, {"frequency_cm-1": 745, "symmetry": "E (⊥ c)", "relative_intensity": 21, "raman_active": true, "kinetic_energy": "O 57%, B 39%"}, {"frequency_cm-1": 832, "symmetry": "E (⊥ c)", "relative_intensity": 6, "raman_active": true, "kinetic_energy": "O 56%, B 29%, Si 15%"}, {"frequency_cm-1": 853, "symmetry": "A (∥ c)", "relative_intensity": 17, "raman_active": true, "kinetic_energy": "O 68%, Si 30%"}, {"frequency_cm-1": 864, "symmetry": "A (∥ c)", "relative_intensity": 2, "raman_active": true, "kinetic_energy": "B 75%, O 17%", "motion": "stretches B–O"}, {"frequency_cm-1": 882, "symmetry": "E (⊥ c)", "relative_intensity": 100, "raman_active": true, "kinetic_energy": "O 64%, Si 19%, B 17%"}, {"frequency_cm-1": 920, "symmetry": "A (∥ c)", "relative_intensity": 2, "raman_active": true, "kinetic_energy": "O 77%, B 19%"}, {"frequency_cm-1": 939, "symmetry": "E (⊥ c)", "relative_intensity": 34, "raman_active": true, "kinetic_energy": "O 66%, B 18%, Si 15%", "motion": "stretches B–O"}, {"frequency_cm-1": 967, "symmetry": "A (∥ c)", "relative_intensity": 2, "raman_active": true, "kinetic_energy": "O 49%, B 29%, Si 22%"}, {"frequency_cm-1": 992, "symmetry": "E (⊥ c)", "relative_intensity": 2, "raman_active": true, "kinetic_energy": "O 66%, B 27%"}, {"frequency_cm-1": 1009, "symmetry": "A (∥ c)", "relative_intensity": 36, "raman_active": true, "kinetic_energy": "O 56%, B 39%", "motion": "stretches B–O"}, {"frequency_cm-1": 1040, "symmetry": "A (∥ c)", "relative_intensity": 34, "raman_active": true, "kinetic_energy": "O 56%, Si 44%"}, {"frequency_cm-1": 1044, "symmetry": "E (⊥ c)", "relative_intensity": 23, "raman_active": true, "kinetic_energy": "O 54%, Si 36%"}, {"frequency_cm-1": 1048, "symmetry": "A (∥ c)", "relative_intensity": 13, "raman_active": true, "kinetic_energy": "B 54%, O 44%", "motion": "stretches B–O"}, {"frequency_cm-1": 1059, "symmetry": "E (⊥ c)", "relative_intensity": 24, "raman_active": true, "kinetic_energy": "B 50%, O 38%", "motion": "stretches B–O"}, {"frequency_cm-1": 1165, "symmetry": "E (⊥ c)", "relative_intensity": 0, "raman_active": true, "kinetic_energy": "B 53%, O 42%", "motion": "stretches B–O"}]}, "structure": {"cell": {"a": 6.661, "c": 6.535}, "sites": [["Y", "3a", 0.0011, 0.4217, 0], ["Si", "3a", 0.001, 0.4265, 0.4972], ["B", "3a", 0.1183, 0.1005, 0.3655], ["O", "3a", 0.0749, 0.0149, 0.5719], ["O", "3a", 0.1424, 0.3376, 0.3482], ["O", "3a", 0.1501, 0.613, 0.67], ["O", "3a", 0.359, 0.1615, 0.3066], ["O", "3a", 0.5189, 0.3803, 0.6622]], "relaxed_in": "r²SCAN", "starting_structure": "a guess, made by putting other elements into another crystal's structure, and relaxing or resizing it with learned potentials"}, "ground_state": {"method": "r²SCAN", "program": "dft", "energy_above_hull_meV_per_atom": 18, "magnetic_order": "none"}, "notes_on_the_results": {"notes": ["The Born charges, as means over directions and each element's atoms, are 3.87 for Y, 3.22 for Si, 2.51 for B and −1.92 for O. A line's dipole needn't follow from the mean Born charges, since their principal values run from −2.61 to −1.12 for O.", "The remaining notes are on the crystal's structure and ground state.", "Learned potentials relaxed some other structures of this formula and put them higher, and DFT didn't calculate them, so one may still be lower."]}, "run_times": {"this_property": ["r²SCAN DFPT Γ-point phonons, permittivity and Born charges with their ground state (24 atoms, 4×4×4 k-mesh, further k-points of its own for the field's response): 42 s on 16 vCPUs (AMD EPYC)."]}}